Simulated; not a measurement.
{"formula": "Hg2GePo4", "space_group": "I-4", "property": "Bader charges", "method": {"name": "r²SCAN+rVV10, with Bader's analysis of the density", "program": "our DFT code", "known_error": "In our tests on over 100 crystals, our DFT code's and VASP's mean charges of an element differed by 0.01 e in the median, and by about 0.3 e at most, in perchlorates, where our DFT code's match a calculation with all the electrons."}, "notes": ["A Bader charge is not an oxidation state: in a salt it's usually smaller, and in an alloy it also counts how the atoms share the space.", "Our own script averages the atoms' charges, and gives any maximum of the density on a bond between two like atoms of a non-metal or metalloid to those atoms.", "Electrons between the atoms, as in an electride, count as an atom's unless the density has a maximum there.", "The values leave out spin–orbit coupling.", "The remaining notes are on the crystal's structure and ground state.", "Nearly all the compounds of Po from which the hull is built are copies of like elements' compounds, so a missing competing phase is likelier than usual."], "caution": "The crystal's structure or ground state is in some doubt; see the notes after the results.", "values": {"mean_charges_e": {"Hg": 0.0, "Ge": 0.19, "Po": -0.05}, "mean_basin_volumes_Å3": {"Hg": 31.4, "Ge": 23.8, "Po": 39.9}}, "structure": {"cell": {"a": 6.307, "c": 12.375}, "sites": [["Hg", "2a", 0, 0, 0], ["Hg", "2c", 0, 0.5, 0.25], ["Ge", "2b", 0, 0, 0.5], ["Po", "8g", 0.1958, 0.2715, 0.6379]], "relaxed_in": "r²SCAN+rVV10", "starting_structure": "a guess, made by putting other elements into another crystal's structure, with its cell estimated from like compounds, by learned potentials and a fit to DFT's volumes"}, "ground_state": {"method": "r²SCAN+rVV10", "program": "our DFT code", "energy_above_hull_meV_per_atom": 25, "magnetic_order": "none"}, "notes_on_the_results": {"notes": ["The remaining notes are on the crystal's structure and ground state.", "The ground state's bands, in r²SCAN+rVV10, touch or overlap only slightly, and that functional can close a real gap.", "Spin–orbit coupling takes the ground state's density of states at the Fermi level from 0.01 to 0.07 per eV per atom."]}, "run_times": {"this_property": ["Our DFT code, r²SCAN+rVV10 single point with Bader charges (7 atoms, 432 k-points): 34 s on 16 vCPUs (Intel Xeon)."]}}